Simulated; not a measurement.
{"material": "P-42₁m AgYTe₂(001) on I-43d Bi₄Ge₃O₁₂(100)", "family": "junctions of semiconductors and insulators", "design": {"substrate": "Bi4Ge3O12", "film": "AgYTe2", "fit": 1}, "method": "One abrupt interface between two stoichiometric slabs in vacuum, at 0 K, with the film strained to the substrate. Indices are on the axes of each space group's standard setting. Each crystal was relaxed beforehand in r²SCAN+rVV10 in VASP. The learned potential PET-MAD ranked its faces and endings, and with D3 chose the arrangement, and but for magnetic metals and some other magnets set the film's thinning and inner displacements and each slab's far face, which DFT holds as they are. r²SCAN+rVV10 in our DFT code (PAW, 480 eV, dipole correction) relaxed up to 6 Å on each side of the interface, and the same atoms of each slab alone, for up to three pairs of endings. The values are those of the pair with the highest work of separation less the cost of its two cuts, which is the potential's less what the bare slabs gain in DFT. Band edges are those of the unstrained bulk crystals in HSE06, plus any spin–orbit shift from r²SCAN in VASP, lined up by the atoms' potentials in each slab's middle, and followed to the interface along any field there.", "check_against_measurements": {"summary": "The valence offsets were compared with published measurements on 103 pairs, whatever face was measured, and the conduction offsets on 40, many of them derived from measured gaps. They were 0.91 and 0.93 eV off (root mean square). Half of the valence offsets were within 0.38 eV, but 19 missed by over 1 eV, and the worst by 3.9 eV. Sorted afterwards, those with a face that is said to be made neutral by a partly filled plane, or with a warning of a field, did no better than predicting no change, and those with a gap of over 6 eV were about 1.2 eV off. The work and the dipole are unchecked. About a fifth of the library was added after this comparison: most of its magnets, ordered alloys and semimetals, every crystal of over 24 atoms, and those with Pr, Nd or a noble gas.", "properties": {"valence offset": {"bar": "missed, with a mean error in a change of 0.92 eV, against a bar of 0.35 and 1.76 for predicting no change", "least_change_taken_as_resolved": "0.95 eV"}, "conduction offset": {"bar": "missed, with a mean error in a change of 0.70 eV, against a bar of 0.35 and 1.42 for predicting no change", "least_change_taken_as_resolved": "0.95 eV"}}}, "warnings": ["Only those faces of Bi₄Ge₃O₁₂ that have small cells were tried, so it may have one of lower energy.", "Nothing tests how far the two crystals would react in time, or whether this interface could be grown. Other faces, endings or oxygen contents can give very different values."], "caution": "Some of these results are doubtful; see the notes after them.", "substrate": {"formula": "Bi4Ge3O12", "space_group": "I-43d", "lattice_lengths_A": [10.468, 10.468, 10.468], "face": "(100)", "cells_in_the_ending": 1, "outer_planes_before_relaxing": "O, Ge at 1.3 Å, O₂ at 1.7 Å, Bi₂O₂ at 2.1 Å (the cut goes through a plane of GeO₄, and leaves it partly filled, with O)", "on_the_relaxed_bare_face": "each element's outermost atom lies at a depth of 0.0 Å for O, 1.6 Å for Ge and 2.6 Å for Bi", "r2scan_rvv10_gap_without_spin_orbit_coupling_eV": 4.15, "spin_orbit_coupling_included": true, "bare_ionisation_energy_eV": 8.37}, "film": {"formula": "AgYTe2", "space_group": "P-42_1m", "lattice_lengths_A": [7.124, 7.124, 4.634], "face": "(001)", "cells_in_the_ending": 1, "outer_planes_before_relaxing": "Te₂, Y at 0.4 Å, Ag₂ at 1.3 Å, Y at 2.3 Å", "on_the_relaxed_bare_face": "each element's outermost atom lies at a depth of 0.0 Å for Te, 0.7 Å for Y and 1.3 Å for Ag", "note": "The lattice lengths are the unstrained crystal's, and the bare levels the strained film's.", "r2scan_rvv10_gap_without_spin_orbit_coupling_eV": 1.08, "spin_orbit_coupling_included": true, "bare_ionisation_energy_eV": 5.08}, "fit": "2 cells of AgYTe₂(001) on 1 of Bi₄Ge₃O₁₂(100), with [1-10] along [001], in 109.6 Å² and 213 atoms; the film is strained by +3.9% and +3.9% in the plane and −4.5% along its normal", "values": {"valence_offset_eV": 2.72, "work_of_separation_J_per_m2": 1.19, "shortest_distance_across_A": 2.06, "interface_dipole_eV": -0.58, "alignment": "straddling (type I), with the lower conduction edge in AgYTe₂ and the higher valence edge in AgYTe₂"}, "standard_errors": {}, "definitions": {"valence_offset_eV": "The film's valence edge less the substrate's.", "work_of_separation_J_per_m2": "The energy to part the interface into two relaxed slabs, with the film still strained.", "shortest_distance_across_A": "The shortest distance between an atom of the substrate and one of the film.", "interface_dipole_eV": "How far joining raises the film's levels against the substrate's, from where a common vacuum level puts them."}, "search": ["the learned potential PET-MAD, with D3's dispersion, relaxed 32 placings, and has a work of separation of 1.16 J/m² for this one", "Bi₄Ge₃O₁₂ ends, before relaxing and in one cell of its face, in O, Ge at 1.3 Å, O₂ at 1.7 Å, Bi₂O₂ at 2.1 Å (the cut goes through a plane of GeO₄, and leaves it partly filled, with O)", "AgYTe₂ ends, before relaxing and in one cell of its face, in Te₂, Y at 0.4 Å, Ag₂ at 1.3 Å, Y at 2.3 Å"], "bonding": "shortest distance across 2.06 Å (Y–O, the film's atom first); contacts within 1.17 times their covalent radii and 0.7 Å of both atoms' shortest: Y–O 2.7 per nm² at 2.06–2.16 Å, Te–Ge 0.9 per nm² at 2.54 Å, Te–Bi 1.8 per nm² at 3.14–3.26 Å", "structure": {"cell_A": [[10.468, 0.0, 0.0], [0.0, 10.468, 0.0], [0.0, 0.0, 56.0]], "symbols": "O Ge O O O O Bi Bi Ge O O O Bi Bi O O O O Ge Ge O O O O Bi Bi Ge O O O O Bi Bi O O O O Ge Ge O O O O Bi Bi Ge O O O O Bi Bi O O O O Ge Ge O O O O Bi Bi Ge O O O O Bi Bi O O O O Ge Ge O O O O Bi Bi Ge O O O O Bi Bi O O O O Ge Ge O O O O Bi Bi Ge O O O O Bi Bi O O O O Ge Ge O O O O Bi Bi Ge O O O Bi Bi O O O O Ge O Te Te Y Ag Ag Y Te Te Te Te Y Ag Ag Y Te Te Te Te Y Ag Ag Y Te Te Te Te Y Ag Ag Y Te Te Te Te Y Ag Ag Y Te Te Te Te Y Ag Ag Y Te Te Te Te Y Ag Ag Y Te Te Te Te Y Ag Ag Y Te Te Te Te Y Ag Ag Y Te Te Te Te Y Ag Ag Y Te Te", "substrate_atoms": 133, "positions_from_the_learned_potential_A": [[9.67, 2.54, 7.16], [9.35, 2.39, 8.75], [1.53, 1.19, 9.74], [3.26, 8.94, 9.3], [7.12, 9.29, 10.22], [8.3, 1.27, 9.54], [9.12, 9.41, 9.78], [6.04, 0.76, 9.8], [2.52, 10.26, 10.18], [10.04, 3.36, 10.05], [5.94, 2.96, 10.12], [9.26, 7.38, 10.43], [1.59, 3.17, 10.72], [3.13, 7.12, 10.79], [4.11, 5.18, 10.51], [1.28, 5.75, 10.77], [1.41, 9.27, 11.14], [3.94, 0.55, 10.99], [10.34, 6.53, 11.48], [5.18, 4.01, 11.26], [9.27, 10.02, 11.82], [6.51, 0.93, 11.91], [9.12, 5.56, 12.32], [6.5, 4.78, 12.18], [7.01, 6.95, 12.29], [8.54, 3.48, 12.28], [7.82, 0.04, 12.69], [0.58, 7.41, 12.85], [4.26, 3.14, 12.54], [0.4, 3.26, 12.63], [4.77, 7.24, 12.63], [4.32, 0.97, 13.08], [0.82, 9.57, 13.17], [2.17, 1.36, 13.16], [2.98, 9.21, 13.41], [7.2, 9.11, 13.57], [8.5, 1.34, 13.66], [3.91, 7.88, 14.03], [1.31, 2.62, 14.02], [7.11, 6.54, 14.42], [8.59, 3.93, 14.42], [2.21, 3.93, 14.76], [3.02, 6.54, 14.76], [4.36, 4.36, 14.89], [0.88, 6.11, 14.89], [7.85, 5.23, 15.32], [4.83, 8.59, 15.32], [0.4, 1.87, 15.32], [0.74, 8.25, 15.32], [4.49, 2.21, 15.32], [6.97, 8.73, 15.75], [8.73, 1.74, 15.75], [9.16, 10.07, 15.89], [6.54, 0.4, 15.89], [6.54, 4.49, 16.23], [9.16, 5.98, 16.23], [5.23, 1.31, 16.63], [0.0, 9.16, 16.63], [3.93, 4.49, 17.03], [1.31, 5.98, 17.03], [3.93, 0.4, 17.37], [1.31, 10.07, 17.37], [1.74, 1.74, 17.51], [3.49, 8.73, 17.51], [2.62, 5.23, 17.94], [5.98, 2.21, 17.94], [9.73, 8.25, 17.94], [5.64, 8.59, 17.94], [10.07, 1.87, 17.94], [9.59, 6.11, 18.37], [6.11, 4.36, 18.37], [7.45, 6.54, 18.51], [8.25, 3.93, 18.51], [1.87, 3.93, 18.85], [3.36, 6.54, 18.85], [9.16, 2.62, 19.25], [6.54, 7.85, 19.25], [1.87, 1.31, 19.65], [3.36, 9.16, 19.65], [7.45, 9.16, 19.99], [8.25, 1.31, 19.99], [9.59, 9.59, 20.13], [6.11, 0.88, 20.13], [2.62, 10.47, 20.56], [10.07, 3.36, 20.56], [5.64, 7.11, 20.56], [5.98, 3.02, 20.56], [9.73, 7.45, 20.56], [1.74, 3.49, 20.99], [3.49, 6.97, 20.99], [3.93, 4.83, 21.12], [1.31, 5.64, 21.12], [1.34, 9.69, 21.47], [3.9, 0.76, 21.48], [10.45, 6.53, 21.87], [5.23, 3.9, 21.83], [9.21, 10.0, 22.18], [6.48, 0.58, 22.3], [9.07, 5.64, 22.52], [6.34, 4.84, 22.78], [7.18, 6.93, 22.88], [8.77, 3.38, 22.68], [7.84, 0.02, 23.33], [0.63, 7.4, 23.28], [4.42, 3.0, 23.13], [0.38, 3.55, 23.26], [5.3, 7.8, 24.33], [4.34, 0.82, 23.58], [0.74, 9.76, 23.55], [2.06, 1.36, 23.84], [2.98, 9.23, 23.67], [7.98, 8.77, 23.95], [8.96, 1.33, 23.91], [3.73, 8.28, 24.93], [1.24, 2.73, 24.59], [7.55, 6.42, 24.97], [8.17, 3.67, 24.76], [2.33, 3.99, 25.19], [2.88, 6.74, 25.26], [4.16, 4.89, 24.49], [0.8, 6.37, 25.43], [7.28, 4.86, 25.72], [3.97, 9.22, 26.38], [0.25, 2.23, 25.92], [0.81, 8.43, 25.94], [6.99, 8.86, 25.86], [8.63, 1.8, 26.0], [9.0, 10.02, 26.15], [6.73, 0.32, 24.88], [5.59, 4.35, 25.89], [8.1, 4.71, 27.23], [10.11, 9.07, 27.12], [9.07, 7.73, 27.55], [8.7, 7.95, 48.84], [3.47, 8.55, 48.84], [8.7, 0.4, 48.13], [0.85, 8.26, 47.6], [6.09, 8.25, 47.59], [8.7, 5.64, 46.77], [6.46, 0.4, 46.26], [5.7, 5.64, 46.25], [8.7, 7.79, 44.35], [3.46, 8.72, 44.35], [8.7, 0.41, 44.07], [0.85, 8.26, 43.12], [6.08, 8.26, 43.13], [8.7, 5.64, 42.18], [6.54, 0.4, 41.91], [5.62, 5.64, 41.91], [8.7, 7.79, 39.92], [3.46, 8.72, 39.92], [8.7, 0.41, 39.65], [0.85, 8.26, 38.7], [6.08, 8.26, 38.7], [8.7, 5.64, 37.76], [6.54, 0.4, 37.48], [5.62, 5.64, 37.48], [8.7, 7.79, 35.5], [3.46, 8.72, 35.49], [8.7, 0.41, 35.22], [0.85, 8.26, 34.27], [6.08, 8.26, 34.27], [8.7, 5.64, 33.33], [6.56, 0.44, 33.08], [5.63, 5.59, 33.07], [8.89, 7.91, 31.31], [3.53, 8.53, 31.43], [8.71, 0.45, 30.82], [1.06, 7.98, 30.13], [6.37, 8.45, 30.29], [8.6, 6.04, 28.74], [6.5, 0.36, 28.74], [5.4, 6.5, 28.55], [3.47, 2.71, 48.84], [8.71, 3.32, 48.84], [3.47, 5.64, 48.13], [6.09, 3.02, 47.6], [0.85, 3.02, 47.59], [3.47, 0.4, 46.77], [1.23, 5.64, 46.26], [0.47, 0.4, 46.25], [3.46, 2.56, 44.35], [8.7, 3.48, 44.35], [3.46, 5.64, 44.07], [6.08, 3.02, 43.12], [0.85, 3.02, 43.13], [3.46, 0.4, 42.18], [1.31, 5.63, 41.91], [0.38, 0.41, 41.91], [3.46, 2.56, 39.92], [8.7, 3.48, 39.92], [3.46, 5.64, 39.65], [6.08, 3.02, 38.7], [0.85, 3.02, 38.7], [3.46, 0.4, 37.76], [1.31, 5.63, 37.48], [0.38, 0.41, 37.48], [3.46, 2.56, 35.5], [8.7, 3.48, 35.49], [3.46, 5.64, 35.22], [6.08, 3.02, 34.27], [0.85, 3.02, 34.27], [3.46, 0.4, 33.33], [1.31, 5.6, 33.08], [0.38, 0.45, 33.1], [3.33, 2.48, 30.97], [8.63, 3.57, 30.93], [3.47, 5.53, 30.75], [6.04, 2.61, 30.44], [0.81, 3.26, 30.0], [3.89, 9.22, 28.45], [1.29, 5.68, 28.54], [0.83, 0.09, 28.83]], "relaxed_positions_A": [[9.67, 2.54, 7.16], [9.35, 2.39, 8.75], [1.53, 1.19, 9.74], [3.26, 8.94, 9.3], [7.12, 9.29, 10.22], [8.3, 1.27, 9.54], [9.12, 9.41, 9.78], [6.04, 0.76, 9.8], [2.52, 10.26, 10.18], [10.04, 3.36, 10.05], [5.94, 2.96, 10.12], [9.26, 7.38, 10.43], [1.59, 3.17, 10.72], [3.13, 7.12, 10.79], [4.11, 5.18, 10.51], [1.28, 5.75, 10.77], [1.41, 9.27, 11.14], [3.94, 0.55, 10.99], [10.34, 6.53, 11.48], [5.18, 4.01, 11.26], [9.27, 10.02, 11.82], [6.51, 0.93, 11.91], [9.12, 5.56, 12.32], [6.5, 4.78, 12.18], [7.01, 6.95, 12.29], [8.54, 3.48, 12.28], [7.82, 0.04, 12.69], [0.58, 7.41, 12.85], [4.26, 3.14, 12.54], [0.4, 3.26, 12.63], [4.77, 7.24, 12.63], [4.32, 0.97, 13.08], [0.82, 9.57, 13.17], [2.17, 1.36, 13.16], [2.98, 9.21, 13.41], [7.2, 9.11, 13.57], [8.5, 1.34, 13.66], [3.91, 7.88, 14.03], [1.31, 2.62, 14.02], [7.11, 6.54, 14.42], [8.59, 3.93, 14.42], [2.21, 3.93, 14.76], [3.02, 6.54, 14.76], [4.36, 4.36, 14.89], [0.88, 6.11, 14.89], [7.85, 5.23, 15.32], [4.83, 8.59, 15.32], [0.4, 1.87, 15.32], [0.74, 8.25, 15.32], [4.49, 2.21, 15.32], [6.97, 8.73, 15.75], [8.73, 1.74, 15.75], [9.16, 10.07, 15.89], [6.54, 0.4, 15.89], [6.54, 4.49, 16.23], [9.16, 5.98, 16.23], [5.23, 1.31, 16.63], [0.0, 9.16, 16.63], [3.93, 4.49, 17.03], [1.31, 5.98, 17.03], [3.93, 0.4, 17.37], [1.31, 10.07, 17.37], [1.74, 1.74, 17.51], [3.49, 8.73, 17.51], [2.62, 5.23, 17.94], [5.98, 2.21, 17.94], [9.73, 8.25, 17.94], [5.64, 8.59, 17.94], [10.07, 1.87, 17.94], [9.59, 6.11, 18.37], [6.11, 4.36, 18.37], [7.45, 6.54, 18.51], [8.25, 3.93, 18.51], [1.87, 3.93, 18.85], [3.36, 6.54, 18.85], [9.16, 2.62, 19.25], [6.54, 7.85, 19.25], [1.87, 1.31, 19.65], [3.36, 9.16, 19.65], [7.45, 9.16, 19.99], [8.25, 1.31, 19.99], [9.59, 9.59, 20.13], [6.11, 0.88, 20.13], [2.62, 10.47, 20.56], [10.07, 3.36, 20.56], [5.64, 7.11, 20.56], [5.98, 3.02, 20.56], [9.73, 7.45, 20.56], [1.74, 3.49, 20.99], [3.49, 6.97, 20.99], [3.93, 4.83, 21.12], [1.31, 5.64, 21.12], [1.31, 9.72, 21.45], [3.9, 0.75, 21.48], [10.45, 6.53, 21.88], [5.22, 3.89, 21.83], [9.18, 9.91, 22.2], [6.48, 0.63, 22.28], [9.11, 5.61, 22.54], [6.36, 4.76, 22.79], [7.04, 6.93, 22.85], [8.78, 3.42, 22.65], [7.81, 0.05, 23.32], [0.63, 7.45, 23.25], [4.36, 3.0, 23.11], [0.42, 3.51, 23.19], [4.9, 7.32, 23.48], [4.28, 0.83, 23.58], [0.71, 9.74, 23.53], [2.1, 1.35, 23.79], [2.96, 9.27, 23.61], [7.67, 8.81, 23.92], [8.99, 1.33, 23.85], [3.79, 8.1, 24.6], [1.27, 2.72, 24.54], [7.21, 6.42, 24.97], [8.39, 3.78, 24.75], [2.35, 3.96, 25.17], [2.88, 6.69, 25.16], [4.29, 4.76, 24.62], [0.82, 6.33, 25.41], [7.33, 4.83, 25.7], [4.39, 8.93, 26.03], [0.29, 2.17, 25.86], [0.93, 8.41, 25.94], [7.1, 9.03, 26.0], [8.66, 1.84, 25.94], [9.11, 10.02, 26.03], [6.82, 0.46, 24.93], [5.79, 3.98, 25.88], [8.24, 4.79, 27.17], [10.2, 9.08, 27.07], [9.09, 7.78, 27.45], [8.73, 8.03, 48.78], [3.5, 8.64, 48.78], [8.73, 0.48, 48.07], [0.88, 8.34, 47.54], [6.11, 8.33, 47.53], [8.73, 5.72, 46.71], [6.49, 0.49, 46.2], [5.73, 5.72, 46.19], [8.72, 7.87, 44.29], [3.49, 8.8, 44.29], [8.72, 0.49, 44.01], [0.87, 8.34, 43.06], [6.11, 8.34, 43.07], [8.72, 5.72, 42.12], [6.57, 0.48, 41.85], [5.64, 5.72, 41.84], [8.72, 7.87, 39.86], [3.49, 8.8, 39.86], [8.72, 0.49, 39.58], [0.87, 8.34, 38.63], [6.11, 8.34, 38.64], [8.72, 5.72, 37.69], [6.57, 0.48, 37.42], [5.64, 5.72, 37.42], [8.72, 7.87, 35.43], [3.49, 8.8, 35.43], [8.72, 0.49, 35.16], [0.87, 8.34, 34.21], [6.11, 8.34, 34.21], [8.72, 5.72, 33.27], [6.59, 0.52, 32.97], [5.66, 5.68, 33.0], [8.9, 7.98, 31.23], [3.6, 8.68, 31.23], [8.71, 0.51, 30.72], [1.09, 8.07, 30.05], [6.43, 8.39, 30.04], [8.67, 6.09, 28.71], [6.36, 0.36, 28.63], [5.41, 6.35, 28.42], [3.5, 2.79, 48.78], [8.73, 3.4, 48.78], [3.49, 5.72, 48.07], [6.11, 3.1, 47.54], [0.88, 3.1, 47.53], [3.49, 0.48, 46.71], [1.25, 5.72, 46.2], [0.49, 0.48, 46.19], [3.49, 2.64, 44.29], [8.72, 3.56, 44.29], [3.49, 5.72, 44.01], [6.11, 3.1, 43.06], [0.87, 3.11, 43.07], [3.49, 0.49, 42.12], [1.33, 5.72, 41.85], [0.41, 0.49, 41.84], [3.49, 2.64, 39.86], [8.72, 3.56, 39.86], [3.49, 5.72, 39.58], [6.11, 3.1, 38.63], [0.87, 3.11, 38.64], [3.49, 0.49, 37.69], [1.33, 5.72, 37.42], [0.41, 0.49, 37.42], [3.49, 2.64, 35.43], [8.72, 3.56, 35.43], [3.49, 5.72, 35.16], [6.11, 3.1, 34.21], [0.87, 3.11, 34.21], [3.49, 0.49, 33.27], [1.34, 5.69, 32.98], [0.39, 0.54, 32.99], [3.37, 2.61, 30.95], [8.65, 3.63, 30.83], [3.55, 5.64, 30.73], [6.05, 2.7, 30.28], [0.87, 3.45, 30.08], [3.86, 8.96, 28.13], [1.36, 5.78, 28.45], [0.88, 0.16, 28.72]], "largest_force_eV_per_A": 0.077}, "notes_on_the_results": {"warnings": ["Bi₄Ge₃O₁₂'s bare levels, and so the dipole, are those of its partly filled plane, and may be far from a real surface's. So may the line-up, where the crystals hardly bond.", "In the slab of AgYTe₂, the elements' potentials have shifted from the bulk's by amounts that differ by 0.40 eV, and their mean places its edges.", "The joined cell has rearranged, moving an atom of O in Bi₄Ge₃O₁₂ by 1.6 Å and an atom of Y in AgYTe₂ by 2.1 Å, and another search could end elsewhere."]}, "run_times": ["structure search with the learned potential PET-MAD and D3 (213 atoms): 1,148 s on 16 vCPUs (AMD EPYC).", "r²SCAN+rVV10 potentials and edges of a bulk crystal in our DFT code, 2 runs (8 to 38 atoms): 6 to 28 s each on 16 vCPUs (AMD EPYC).", "HSE06 band edges of a bulk crystal in our DFT code (38 atoms): 45 s on 60 vCPUs (AMD EPYC).", "HSE06 band edges of a bulk crystal in our DFT code (8 atoms): 19 s on 16 vCPUs (AMD EPYC).", "r²SCAN+rVV10 relaxation of a slab in our DFT code, 4 runs (80 to 213 atoms): 143 to 3,733 s each on 16 vCPUs (Intel Xeon).", "r²SCAN+rVV10 single point of a slab in our DFT code, 3 runs (80 to 213 atoms): 46 to 364 s each on 16 vCPUs (Intel Xeon)."]}